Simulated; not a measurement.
{"series": "Al3Y (D019) with any excess held in solution", "what_changes": "the composition", "about": "These values are gathered from the members' own records, and the series may have further members that aren't given here. A pair of members is compared in the methods that have both. The methods disagree on it if two put it in opposite orders, each by more than any stated margin, and it's otherwise too close to tell if one is within that margin. Signs are counted likewise. A percentage is null where the mean size is within the margin. Agreement between methods doesn't show that they're right.", "quantities": [{"quantity": "the activation energy for carrying Al through the bulk, in the direction where it's least, in eV", "methods_and_checks": ["Plane-wave DFT, on the structures of each member's meta-GGA, which began from a learned potential's search. PBEsol and RPBE are single points. An activation energy is the slope of the net transport's Arrhenius plot at 300 °C, with dilute defects in equilibrium, and includes their formation. In a compound a tracer's can be lower. This method missed its lab check. The main method differed from the measured values of 12 energies of vacancies' formation and migration by 12% on average; 5 elements' activation energies of self-diffusion by 3% on average; 5 elements' diffusion coefficients at high temperatures by a factor of 6.9 on average (all too low); 7 tracers' activation energies in compounds by 27% on average (5 too high); and 4 tracers' diffusion coefficients in compounds by a factor of 110 on average (all too low). Those are in Al, Co, Cu, Mo, MoSi2, Ni2Si, Ni3Al, NiAl, TiAl and W, and we found no firm value for Ru, Rh or Ir. Only the compounds' tracers were outside our limits. Compounds were taken as exactly stoichiometric, though a slight excess of one element can move their energies by more than these misses."], "members": [{"member": "0.2 at.% more Y", "r²SCAN": 1.57, "PBEsol": 1.45, "RPBE": 1.46}, {"member": "stoichiometric", "note": "For the Y vacancy: One of its main hops, in some method, has a prefactor that is about a hundredfold or more from our hops' median. We haven't tested whether the harmonic approximation holds there, so what it carries may be far off. For the Al interstitial: The potential's search left paths untried or unsettled that might be lower along c.", "r²SCAN": 2.53, "PBEsol": 2.43, "RPBE": 2.22}, {"member": "0.2 at.% more Al", "note": "For the Al antisite with a vacancy: The potential's search left paths untried or unsettled that might be lower. One of its main hops, in some method, has a prefactor that is about a hundredfold or more from our hops' median. We haven't tested whether the harmonic approximation holds there, so what it carries may be far off. For the Al interstitial: The potential's search left paths untried or unsettled that might be lower along c.", "r²SCAN": 2.94, "PBEsol": 2.83, "RPBE": 2.57}], "agreement": {"margin": 0.05, "all methods": {"on_each_member's_sign": {"agree": 3, "disagree": 0}, "on_each_pair's_order": {"agree": 3, "disagree": 0}}, "PBEsol against r²SCAN": {"on_each_member's_sign": {"agree": 3, "disagree": 0}, "on_each_pair's_order": {"agree": 3, "disagree": 0}, "mean_difference": -0.11, "mean_absolute_difference_as_percent_of_the_mean_size": 4.7, "mean_absolute_difference_in_changes_between_members_as_percent_of_their_mean_size": 1.5}, "RPBE against r²SCAN": {"on_each_member's_sign": {"agree": 3, "disagree": 0}, "on_each_pair's_order": {"agree": 3, "disagree": 0}, "mean_difference": -0.263, "mean_absolute_difference_as_percent_of_the_mean_size": 11.2, "mean_absolute_difference_in_changes_between_members_as_percent_of_their_mean_size": 19.0}}}, {"quantity": "the activation energy for carrying Y through the bulk, in the direction where it's least, in eV", "methods_and_checks": ["Plane-wave DFT, on the structures of each member's meta-GGA, which began from a learned potential's search. PBEsol and RPBE are single points. An activation energy is the slope of the net transport's Arrhenius plot at 300 °C, with dilute defects in equilibrium, and includes their formation. In a compound a tracer's can be lower. This method missed its lab check. The main method differed from the measured values of 12 energies of vacancies' formation and migration by 12% on average; 5 elements' activation energies of self-diffusion by 3% on average; 5 elements' diffusion coefficients at high temperatures by a factor of 6.9 on average (all too low); 7 tracers' activation energies in compounds by 27% on average (5 too high); and 4 tracers' diffusion coefficients in compounds by a factor of 110 on average (all too low). Those are in Al, Co, Cu, Mo, MoSi2, Ni2Si, Ni3Al, NiAl, TiAl and W, and we found no firm value for Ru, Rh or Ir. Only the compounds' tracers were outside our limits. Compounds were taken as exactly stoichiometric, though a slight excess of one element can move their energies by more than these misses."], "members": [{"member": "0.2 at.% more Y", "r²SCAN": 1.49, "PBEsol": 1.42, "RPBE": 1.34}, {"member": "stoichiometric", "note": "For the Y vacancy: One of its main hops, in some method, has a prefactor that is about a hundredfold or more from our hops' median. We haven't tested whether the harmonic approximation holds there, so what it carries may be far off. For the Al interstitial: The potential's search left paths untried or unsettled that might be lower along c.", "r²SCAN": 5.13, "PBEsol": 4.54, "RPBE": 4.42}, {"member": "0.2 at.% more Al", "note": "For the Al antisite with a vacancy: The potential's search left paths untried or unsettled that might be lower. One of its main hops, in some method, has a prefactor that is about a hundredfold or more from our hops' median. We haven't tested whether the harmonic approximation holds there, so what it carries may be far off. For the Al interstitial: The potential's search left paths untried or unsettled that might be lower along c.", "r²SCAN": 3.56, "PBEsol": 3.47, "RPBE": 3.18}], "agreement": {"margin": 0.05, "all methods": {"on_each_member's_sign": {"agree": 3, "disagree": 0}, "on_each_pair's_order": {"agree": 3, "disagree": 0}}, "PBEsol against r²SCAN": {"on_each_member's_sign": {"agree": 3, "disagree": 0}, "on_each_pair's_order": {"agree": 3, "disagree": 0}, "mean_difference": -0.25, "mean_absolute_difference_as_percent_of_the_mean_size": 7.4, "mean_absolute_difference_in_changes_between_members_as_percent_of_their_mean_size": 14.3}, "RPBE against r²SCAN": {"on_each_member's_sign": {"agree": 3, "disagree": 0}, "on_each_pair's_order": {"agree": 3, "disagree": 0}, "mean_difference": -0.413, "mean_absolute_difference_as_percent_of_the_mean_size": 12.2, "mean_absolute_difference_in_changes_between_members_as_percent_of_their_mean_size": 15.4}}}, {"quantity": "the activation energy for carrying whole formula units through the bulk, in the direction where it's least, in eV", "methods_and_checks": ["Plane-wave DFT, on the structures of each member's meta-GGA, which began from a learned potential's search. PBEsol and RPBE are single points. An activation energy is the slope of the net transport's Arrhenius plot at 300 °C, with dilute defects in equilibrium, and includes their formation. In a compound a tracer's can be lower. This method missed its lab check. The main method differed from the measured values of 12 energies of vacancies' formation and migration by 12% on average; 5 elements' activation energies of self-diffusion by 3% on average; 5 elements' diffusion coefficients at high temperatures by a factor of 6.9 on average (all too low); 7 tracers' activation energies in compounds by 27% on average (5 too high); and 4 tracers' diffusion coefficients in compounds by a factor of 110 on average (all too low). Those are in Al, Co, Cu, Mo, MoSi2, Ni2Si, Ni3Al, NiAl, TiAl and W, and we found no firm value for Ru, Rh or Ir. Only the compounds' tracers were outside our limits. Compounds were taken as exactly stoichiometric, though a slight excess of one element can move their energies by more than these misses."], "members": [{"member": "0.2 at.% more Y", "r²SCAN": 1.79, "PBEsol": 1.8, "RPBE": 1.57}, {"member": "stoichiometric", "note": "For the Y vacancy: One of its main hops, in some method, has a prefactor that is about a hundredfold or more from our hops' median. We haven't tested whether the harmonic approximation holds there, so what it carries may be far off. For the Al interstitial: The potential's search left paths untried or unsettled that might be lower along c.", "r²SCAN": 5.13, "PBEsol": 4.54, "RPBE": 4.42}, {"member": "0.2 at.% more Al", "note": "For the Al antisite with a vacancy: The potential's search left paths untried or unsettled that might be lower. One of its main hops, in some method, has a prefactor that is about a hundredfold or more from our hops' median. We haven't tested whether the harmonic approximation holds there, so what it carries may be far off. For the Al interstitial: The potential's search left paths untried or unsettled that might be lower along c.", "r²SCAN": 3.56, "PBEsol": 3.47, "RPBE": 3.18}], "agreement": {"margin": 0.05, "all methods": {"on_each_member's_sign": {"agree": 3, "disagree": 0}, "on_each_pair's_order": {"agree": 3, "disagree": 0}}, "PBEsol against r²SCAN": {"on_each_member's_sign": {"agree": 3, "disagree": 0}, "on_each_pair's_order": {"agree": 3, "disagree": 0}, "mean_difference": -0.223, "mean_absolute_difference_as_percent_of_the_mean_size": 6.6, "mean_absolute_difference_in_changes_between_members_as_percent_of_their_mean_size": 18.0}, "RPBE against r²SCAN": {"on_each_member's_sign": {"agree": 3, "disagree": 0}, "on_each_pair's_order": {"agree": 3, "disagree": 0}, "mean_difference": -0.437, "mean_absolute_difference_as_percent_of_the_mean_size": 12.5, "mean_absolute_difference_in_changes_between_members_as_percent_of_their_mean_size": 14.7}}}]}